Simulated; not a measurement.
{"material": "I4/mmm Bi₂O₂Se(103) on R-3m GeSb₂Te₄(0001)", "family": "junctions of semiconductors and insulators", "design": {"substrate": "GeSb2Te4", "film": "Bi2O2Se", "fit": 1}, "method": "One abrupt interface between two stoichiometric slabs in vacuum, at 0 K, with the film strained to the substrate. Indices are on the axes of each space group's standard setting. Each crystal was relaxed beforehand in r²SCAN+rVV10 in VASP. The learned potential PET-MAD ranked its faces and endings, and with D3 chose the arrangement, and but for magnetic metals and some other magnets set the film's thinning and inner displacements and each slab's far face, which DFT holds as they are. r²SCAN+rVV10 in our DFT code (PAW, 480 eV, dipole correction) relaxed up to 6 Å on each side of the interface, and the same atoms of each slab alone, for up to three pairs of endings. The values are those of the pair with the highest work of separation less the cost of its two cuts, which is the potential's less what the bare slabs gain in DFT. Band edges are those of the unstrained bulk crystals in HSE06, plus any spin–orbit shift, lined up by the atoms' potentials in each slab's middle, and followed to the interface along any field there. The spin–orbit shifts of GeSb₂Te₄ and Bi₂O₂Se are HSE06's own, on that build. They're how far the whole zone's edges move, against the mean potential, when the coupling is turned on.", "check_against_measurements": {"summary": "The valence offsets were compared with published measurements on 103 pairs, whatever face was measured, and the conduction offsets on 40, many of them derived from measured gaps. They were 0.91 and 0.93 eV off (root mean square). Half of the valence offsets were within 0.38 eV, but 19 missed by over 1 eV, and the worst by 3.9 eV. Sorted afterwards, those with a face that is said to be made neutral by a partly filled plane, or with a warning of a field, did no better than predicting no change, and those with a gap of over 6 eV were about 1.2 eV off. The work and the dipole are unchecked. About a fifth of the library was added after this comparison: most of its magnets, ordered alloys and semimetals, every crystal of over 24 atoms, and those with Pr, Nd or a noble gas.", "properties": {"valence offset": {"bar": "missed, with a mean error in a change of 0.92 eV, against a bar of 0.35 and 1.76 for predicting no change", "least_change_taken_as_resolved": "0.95 eV"}, "conduction offset": {"bar": "missed, with a mean error in a change of 0.70 eV, against a bar of 0.35 and 1.42 for predicting no change", "least_change_taken_as_resolved": "0.95 eV"}}}, "known_limit": "Our DFT code often warns that a k-mesh, which is shifted off Γ, lacks the crystal's symmetry. For 107 bulk crystals with that warning, the HSE06 gaps were within 0.1 eV of VASP's. Its effect on the slabs is untested.", "warnings": ["GeSb₂Te₄ is a small ordered cell, which stands for a crystal whose mixed atoms are usually disordered. Its gap and band edges may differ from a random one's by a few tenths of an eV.", "Nothing tests how far the two crystals would react in time, or whether this interface could be grown. Other faces, endings or oxygen contents can give very different values."], "caution": "Some of these results are doubtful; see the notes after them.", "substrate": {"formula": "GeSb2Te4", "space_group": "R-3m", "lattice_lengths_A": [4.26, 4.26, 41.25], "face": "(0001)", "cells_in_the_ending": 1, "outer_planes_before_relaxing": "Te, Sb at 1.7 Å", "on_the_relaxed_bare_face": "each element's outermost atom lies at a depth of 0.0 Å for Te, 1.7 Å for Sb and 5.4 Å for Ge", "hse06_gap_eV": 0.12, "r2scan_rvv10_gap_without_spin_orbit_coupling_eV": 0.31, "spin_orbit_coupling_included": true, "bare_ionisation_energy_eV": 4.6, "bare_electron_affinity_eV": 4.47}, "film": {"formula": "Bi2O2Se", "space_group": "I4/mmm", "lattice_lengths_A": [3.884, 3.884, 12.224], "face": "(103)", "cells_in_the_ending": 1, "outer_planes_before_relaxing": "O, BiSe at 0.6 Å, Bi at 0.9 Å, O at 1.4 Å", "on_the_relaxed_bare_face": "each element's outermost atom lies at a depth of 0.0 Å for O, 0.7 Å for Bi and 0.9 Å for Se", "note": "The lattice lengths are the unstrained crystal's, and the bare levels the strained film's.", "hse06_gap_eV": 0.86, "r2scan_rvv10_gap_without_spin_orbit_coupling_eV": 0.85, "spin_orbit_coupling_included": true, "bare_ionisation_energy_eV": 5.53, "bare_electron_affinity_eV": 4.67}, "fit": "3 cells of Bi₂O₂Se(103) on 6 of GeSb₂Te₄(0001), with [31-1] along [1-210], in 94.3 Å² and 204 atoms; the film is strained by −0.1% and −4.1% in the plane and +2.7% along its normal", "values": {"valence_offset_eV": -0.81, "conduction_offset_eV": -0.07, "work_of_separation_J_per_m2": 0.38, "shortest_distance_across_A": 3.17, "interface_dipole_eV": 0.15, "alignment": "between types I and II, as the two conduction edges are nearly level"}, "standard_errors": {}, "definitions": {"valence_offset_eV": "The film's valence edge less the substrate's.", "conduction_offset_eV": "The film's conduction edge less the substrate's.", "work_of_separation_J_per_m2": "The energy to part the interface into two relaxed slabs, with the film still strained.", "shortest_distance_across_A": "The shortest distance between an atom of the substrate and one of the film.", "interface_dipole_eV": "How far joining raises the film's levels against the substrate's, from where a common vacuum level puts them."}, "search": ["the learned potential PET-MAD, with D3's dispersion, relaxed 32 placings, and has a work of separation of 0.37 J/m² for this one", "GeSb₂Te₄ ends, before relaxing and in one cell of its face, in Te, Sb at 1.7 Å", "Bi₂O₂Se ends, before relaxing and in one cell of its face, in O, BiSe at 0.6 Å, Bi at 0.9 Å, O at 1.4 Å"], "other_endings": [], "bonding": "shortest distance across 3.17 Å (O–Te, the film's atom first); contacts within 1.17 times their covalent radii and 0.7 Å of both atoms' shortest: none", "structure": {"cell_A": [[-8.52, 0.0, 0.0], [2.13, -11.067, 0.0], [0.0, 0.0, 64.0]], "symbols": "Te Sb Te Ge Te Sb Te Te Sb Te Ge Te Sb Te Te Sb Te Ge Te Sb Te Te Sb Te Ge Te Sb Te Te Sb Te Ge Te Sb Te Te Sb Te Ge Te Sb Te Te Sb Te Ge Te Sb Te Te Sb Te Ge Te Sb Te Te Sb Te Ge Te Sb Te Te Sb Te Ge Te Sb Te Te Sb Te Ge Te Sb Te Te Sb Te Ge Te Sb Te O Bi Se Bi O O Bi Se Bi O O Bi Se Bi O O Bi Se Bi O O Bi Se Bi O O Bi Se Bi O O Bi Se Bi O O Bi Se Bi O O Bi Se Bi O O Bi Se Bi O O Bi Se Bi O O Bi Se Bi O O Bi Se Bi O O Bi Se Bi O O Bi Se Bi O O Bi Se Bi O O Bi Se Bi O O Bi Se Bi O O Bi Se Bi O O Bi Se Bi O O Bi Se Bi O O Bi Se Bi O O Bi Se Bi O O Bi Se Bi O", "substrate_atoms": 84, "positions_from_the_learned_potential_A": [[-4.26, -4.92, 7.72], [-2.12, -6.15, 9.42], [-4.26, -7.38, 11.43], [-4.26, -4.92, 13.09], [-2.13, -6.15, 14.77], [-2.13, -3.69, 16.78], [-4.26, -4.92, 18.48], [-2.13, -6.15, 21.44], [-4.26, -7.38, 23.14], [-4.26, -4.92, 25.15], [-2.13, -6.15, 26.84], [-2.14, -3.69, 28.49], [-4.3, -4.95, 30.47], [-2.19, -6.18, 32.15], [-6.39, -1.23, 7.72], [-4.25, -2.46, 9.42], [-6.39, -3.69, 11.43], [-6.39, -1.23, 13.09], [-4.26, -2.46, 14.77], [-4.26, -0.0, 16.78], [-6.39, -1.23, 18.48], [-4.26, -2.46, 21.44], [-6.39, -3.69, 23.14], [-6.39, -1.23, 25.15], [-4.26, -2.46, 26.84], [-4.28, -0.03, 28.48], [-6.37, -1.25, 30.49], [-4.26, -2.51, 32.18], [0.0, -4.92, 7.72], [-6.38, -6.15, 9.42], [0.0, -7.38, 11.43], [0.0, -4.92, 13.09], [-6.39, -6.15, 14.77], [-6.39, -3.69, 16.78], [0.0, -4.92, 18.48], [-6.39, -6.15, 21.44], [0.0, -7.38, 23.14], [0.0, -4.92, 25.15], [-6.39, -6.15, 26.84], [-6.41, -3.68, 28.49], [-0.01, -4.88, 30.52], [-6.42, -6.13, 32.21], [-2.13, -1.23, 7.72], [0.01, -2.46, 9.42], [-2.13, -3.69, 11.43], [-2.13, -1.23, 13.09], [-0.0, -2.46, 14.77], [-0.0, -0.0, 16.78], [-2.13, -1.23, 18.48], [0.0, -2.46, 21.44], [-2.13, -3.69, 23.14], [-2.13, -1.23, 25.15], [0.0, -2.46, 26.84], [2.13, -11.06, 28.51], [-2.07, -1.24, 30.54], [-0.02, -2.44, 32.27], [-2.13, -8.61, 7.72], [0.01, -9.84, 9.42], [-2.13, -11.06, 11.43], [-2.13, -8.61, 13.09], [-0.0, -9.84, 14.77], [-0.0, -7.38, 16.78], [-2.13, -8.61, 18.48], [0.0, -9.84, 21.44], [-2.13, -11.07, 23.14], [-2.13, -8.61, 25.15], [0.0, -9.84, 26.84], [0.03, -7.36, 28.5], [-2.14, -8.6, 30.51], [0.06, -9.81, 32.17], [-6.39, -8.61, 7.72], [-4.25, -9.84, 9.42], [-6.39, -11.06, 11.43], [-6.39, -8.61, 13.09], [-4.26, -9.84, 14.77], [-4.26, -7.38, 16.78], [-6.39, -8.61, 18.48], [-4.26, -9.84, 21.44], [-6.39, -11.07, 23.14], [-6.39, -8.61, 25.15], [-4.26, -9.84, 26.84], [-4.24, -7.38, 28.47], [-6.41, -8.56, 30.49], [-4.22, -9.84, 32.17], [-4.95, -6.66, 56.28], [-2.68, -6.21, 55.66], [-0.72, -3.89, 55.4], [-6.14, -4.9, 55.4], [-4.03, -4.57, 54.81], [-2.41, -6.17, 53.45], [-0.16, -5.73, 52.94], [-5.8, -6.97, 52.76], [-3.65, -4.49, 52.5], [-1.48, -4.05, 51.95], [0.26, -5.63, 50.6], [-6.05, -5.15, 49.99], [-3.19, -6.39, 49.86], [-1.04, -3.97, 49.72], [-7.35, -3.48, 49.1], [-5.67, -5.04, 47.72], [-3.46, -4.56, 47.1], [-0.59, -5.81, 46.97], [-6.26, -7.07, 46.83], [-4.05, -6.58, 46.22], [-3.08, -4.46, 44.83], [-0.87, -3.98, 44.21], [-6.52, -5.22, 44.08], [-3.67, -6.48, 43.95], [-1.46, -6.0, 43.33], [-0.48, -3.87, 41.94], [-6.09, -7.08, 41.33], [-3.93, -4.63, 41.2], [-1.08, -5.9, 41.06], [-7.39, -5.41, 40.44], [-5.65, -6.98, 39.09], [-3.47, -6.54, 38.54], [-1.33, -4.07, 38.29], [-6.95, -5.3, 38.11], [-4.72, -4.86, 37.59], [-3.07, -6.46, 36.25], [-0.96, -6.14, 35.69], [-7.08, -3.47, 35.61], [-4.4, -4.8, 35.36], [-2.15, -4.34, 34.78], [-4.24, -10.35, 56.28], [-1.97, -9.9, 55.66], [-0.01, -7.58, 55.4], [-5.43, -8.59, 55.4], [-3.32, -8.26, 54.81], [-1.7, -9.86, 53.45], [0.55, -9.42, 52.94], [-5.09, -10.66, 52.76], [-2.94, -8.18, 52.5], [-0.77, -7.74, 51.95], [0.97, -9.32, 50.6], [-5.34, -8.84, 49.99], [-2.48, -10.08, 49.86], [-0.33, -7.66, 49.72], [-6.64, -7.17, 49.1], [-4.96, -8.73, 47.72], [-2.75, -8.25, 47.1], [0.12, -9.49, 46.97], [-5.55, -10.76, 46.83], [-3.34, -10.27, 46.22], [-2.37, -8.15, 44.83], [-0.16, -7.67, 44.21], [-5.81, -8.91, 44.08], [-2.96, -10.17, 43.95], [-0.75, -9.69, 43.33], [0.23, -7.56, 41.94], [-5.38, -10.77, 41.33], [-3.22, -8.32, 41.2], [-0.37, -9.59, 41.06], [-6.68, -9.1, 40.44], [-4.94, -10.69, 39.09], [-2.76, -10.24, 38.53], [-0.62, -7.75, 38.28], [-6.25, -8.99, 38.09], [-4.01, -8.55, 37.62], [-2.38, -10.16, 36.23], [-0.26, -9.84, 35.63], [-6.41, -7.17, 35.67], [-3.7, -8.51, 35.39], [-1.45, -8.07, 34.79], [-5.66, -2.97, 56.28], [-3.39, -2.52, 55.66], [-1.43, -0.2, 55.4], [-6.85, -1.22, 55.4], [-4.74, -0.88, 54.81], [-3.12, -2.48, 53.45], [-0.87, -2.05, 52.94], [-6.51, -3.28, 52.76], [-4.36, -0.8, 52.5], [-2.19, -0.36, 51.95], [-0.45, -1.94, 50.6], [-6.76, -1.46, 49.99], [-3.9, -2.7, 49.86], [-1.75, -0.28, 49.72], [-5.93, -10.86, 49.1], [-6.38, -1.35, 47.72], [-4.17, -0.87, 47.1], [-1.3, -2.12, 46.97], [-6.97, -3.38, 46.83], [-4.76, -2.89, 46.22], [-3.79, -0.77, 44.83], [-1.58, -0.29, 44.21], [-7.23, -1.53, 44.08], [-4.38, -2.79, 43.95], [-2.17, -2.31, 43.33], [-1.19, -0.18, 41.94], [-6.8, -3.39, 41.33], [-4.64, -0.95, 41.2], [-1.79, -2.21, 41.06], [-8.1, -1.72, 40.44], [-6.36, -3.29, 39.09], [-4.18, -2.85, 38.53], [-2.04, -0.38, 38.29], [-7.67, -1.61, 38.12], [-5.44, -1.18, 37.6], [-3.8, -2.78, 36.24], [-1.68, -2.42, 35.65], [-5.69, -10.83, 35.63], [-5.18, -1.15, 35.36], [-2.87, -0.71, 34.76]], "relaxed_positions_A": [[-4.26, -4.92, 7.72], [-2.12, -6.15, 9.42], [-4.26, -7.38, 11.43], [-4.26, -4.92, 13.09], [-2.13, -6.15, 14.77], [-2.13, -3.69, 16.78], [-4.26, -4.92, 18.48], [-2.13, -6.15, 21.44], [-4.26, -7.38, 23.14], [-4.26, -4.92, 25.15], [-2.13, -6.15, 26.84], [-2.13, -3.7, 28.5], [-4.29, -4.93, 30.49], [-2.19, -6.2, 32.19], [-6.39, -1.23, 7.72], [-4.25, -2.46, 9.42], [-6.39, -3.69, 11.43], [-6.39, -1.23, 13.09], [-4.26, -2.46, 14.77], [-4.26, 0.0, 16.78], [-6.39, -1.23, 18.48], [-4.26, -2.46, 21.44], [-6.39, -3.69, 23.14], [-6.39, -1.23, 25.15], [-4.26, -2.46, 26.84], [-4.28, -0.04, 28.49], [-6.36, -1.24, 30.5], [-4.25, -2.52, 32.2], [0.0, -4.92, 7.72], [-6.38, -6.15, 9.42], [0.0, -7.38, 11.43], [0.0, -4.92, 13.09], [-6.39, -6.15, 14.77], [-6.39, -3.69, 16.78], [0.0, -4.92, 18.48], [-6.39, -6.15, 21.44], [0.0, -7.38, 23.14], [0.0, -4.92, 25.15], [-6.39, -6.15, 26.84], [-6.41, -3.7, 28.52], [-0.01, -4.87, 30.52], [-6.41, -6.13, 32.23], [-2.13, -1.23, 7.72], [0.01, -2.46, 9.42], [-2.13, -3.69, 11.43], [-2.13, -1.23, 13.09], [0.0, -2.46, 14.77], [0.0, 0.0, 16.78], [-2.13, -1.23, 18.48], [0.0, -2.46, 21.44], [-2.13, -3.69, 23.14], [-2.13, -1.23, 25.15], [0.0, -2.46, 26.84], [2.12, -11.08, 28.53], [-2.07, -1.22, 30.54], [-0.01, -2.45, 32.27], [-2.13, -8.61, 7.72], [0.01, -9.84, 9.42], [-2.13, -11.06, 11.43], [-2.13, -8.61, 13.09], [0.0, -9.84, 14.77], [0.0, -7.38, 16.78], [-2.13, -8.61, 18.48], [0.0, -9.84, 21.44], [-2.13, -11.07, 23.14], [-2.13, -8.61, 25.15], [0.0, -9.84, 26.84], [0.03, -7.38, 28.52], [-2.14, -8.59, 30.52], [0.05, -9.82, 32.19], [-6.39, -8.61, 7.72], [-4.25, -9.84, 9.42], [-6.39, -11.06, 11.43], [-6.39, -8.61, 13.09], [-4.26, -9.84, 14.77], [-4.26, -7.38, 16.78], [-6.39, -8.61, 18.48], [-4.26, -9.84, 21.44], [-6.39, -11.07, 23.14], [-6.39, -8.61, 25.15], [-4.26, -9.84, 26.84], [-4.24, -7.39, 28.49], [-6.42, -8.55, 30.49], [-4.22, -9.86, 32.2], [-4.95, -6.65, 56.33], [-2.68, -6.2, 55.7], [-0.72, -3.88, 55.45], [-6.14, -4.89, 55.45], [-4.03, -4.55, 54.86], [-2.41, -6.16, 53.5], [-0.16, -5.72, 52.99], [-5.8, -6.96, 52.81], [-3.65, -4.48, 52.55], [-1.48, -4.04, 52.0], [0.26, -5.62, 50.65], [-6.05, -5.14, 50.03], [-3.19, -6.38, 49.9], [-1.04, -3.95, 49.77], [-7.35, -3.47, 49.15], [-5.67, -5.03, 47.76], [-3.46, -4.55, 47.15], [-0.59, -5.79, 47.02], [-6.26, -7.06, 46.88], [-4.05, -6.57, 46.27], [-3.08, -4.45, 44.88], [-0.87, -3.96, 44.26], [-6.52, -5.21, 44.13], [-3.67, -6.47, 43.99], [-1.46, -5.99, 43.38], [-0.48, -3.86, 41.99], [-6.09, -7.07, 41.37], [-3.93, -4.62, 41.24], [-1.08, -5.89, 41.11], [-7.38, -5.4, 40.49], [-5.65, -6.97, 39.14], [-3.49, -6.55, 38.56], [-1.3, -4.05, 38.29], [-6.97, -5.3, 38.17], [-4.73, -4.86, 37.62], [-3.07, -6.45, 36.28], [-0.98, -6.14, 35.68], [-7.05, -3.45, 35.63], [-4.45, -4.82, 35.39], [-2.13, -4.34, 34.76], [-4.24, -10.34, 56.33], [-1.97, -9.89, 55.7], [-0.01, -7.57, 55.45], [-5.43, -8.58, 55.45], [-3.32, -8.24, 54.86], [-1.7, -9.85, 53.5], [0.55, -9.41, 52.99], [-5.09, -10.65, 52.81], [-2.94, -8.17, 52.55], [-0.77, -7.73, 52.0], [0.97, -9.31, 50.65], [-5.34, -8.82, 50.03], [-2.48, -10.07, 49.9], [-0.33, -7.64, 49.77], [-6.64, -7.16, 49.15], [-4.96, -8.72, 47.76], [-2.75, -8.24, 47.15], [0.12, -9.48, 47.02], [-5.55, -10.75, 46.88], [-3.34, -10.26, 46.27], [-2.37, -8.13, 44.88], [-0.16, -7.65, 44.26], [-5.81, -8.9, 44.13], [-2.96, -10.16, 43.99], [-0.75, -9.68, 43.38], [0.23, -7.55, 41.99], [-5.38, -10.76, 41.37], [-3.22, -8.31, 41.24], [-0.37, -9.58, 41.11], [-6.68, -9.09, 40.49], [-4.94, -10.68, 39.13], [-2.78, -10.25, 38.55], [-0.59, -7.72, 38.3], [-6.27, -8.98, 38.16], [-4.01, -8.55, 37.64], [-2.37, -10.15, 36.27], [-0.27, -9.84, 35.66], [-6.37, -7.15, 35.71], [-3.74, -8.52, 35.42], [-1.42, -8.06, 34.8], [-5.66, -2.96, 56.33], [-3.39, -2.51, 55.7], [-1.43, -0.19, 55.45], [-6.85, -1.2, 55.45], [-4.74, -0.87, 54.86], [-3.12, -2.47, 53.5], [-0.87, -2.03, 52.99], [-6.51, -3.27, 52.81], [-4.36, -0.79, 52.55], [-2.19, -0.35, 52.0], [-0.45, -1.93, 50.65], [-6.76, -1.45, 50.03], [-3.9, -2.69, 49.9], [-1.75, -0.26, 49.77], [-5.93, -10.85, 49.15], [-6.38, -1.34, 47.76], [-4.17, -0.86, 47.15], [-1.3, -2.1, 47.02], [-6.97, -3.37, 46.88], [-4.76, -2.88, 46.27], [-3.78, -0.76, 44.88], [-1.58, -0.28, 44.26], [-7.23, -1.52, 44.13], [-4.38, -2.78, 43.99], [-2.17, -2.3, 43.38], [-1.19, -0.17, 41.99], [-6.8, -3.38, 41.37], [-4.64, -0.93, 41.24], [-1.79, -2.2, 41.11], [-8.1, -1.71, 40.49], [-6.36, -3.28, 39.13], [-4.2, -2.87, 38.54], [-2.02, -0.36, 38.31], [-7.7, -1.61, 38.18], [-5.44, -1.18, 37.62], [-3.8, -2.78, 36.26], [-1.7, -2.43, 35.65], [-5.66, -10.81, 35.66], [-5.21, -1.15, 35.39], [-2.86, -0.7, 34.76]], "largest_force_eV_per_A": 0.035}, "notes_on_the_results": {"warnings": ["Spin–orbit coupling may close or invert GeSb₂Te₄'s gap, so its edges may be out by a few tenths of an eV.", "The comparison with measurements had no search of the whole zone, and took every spin–orbit shift from r²SCAN, so it doesn't test how the edges of GeSb₂Te₄ and Bi₂O₂Se are found here."]}, "run_times": ["structure search with the learned potential PET-MAD and D3 (204 atoms): 464 s on 16 vCPUs (AMD EPYC).", "r²SCAN+rVV10 potentials and edges of a bulk crystal in our DFT code, 2 runs (5 to 7 atoms): 5 to 18 s each on 16 vCPUs (AMD EPYC, Intel Xeon).", "HSE06 band edges of a bulk crystal in our DFT code, 2 runs (5 to 7 atoms): 6 to 31 s each on 16 vCPUs (AMD EPYC).", "r²SCAN+rVV10 relaxation of a slab in our DFT code, 3 runs (84 to 204 atoms): 99 to 725 s each on 16 vCPUs (AMD EPYC).", "r²SCAN+rVV10 single point of a slab in our DFT code, 3 runs (84 to 204 atoms): 73 to 634 s each on 16 vCPUs (AMD EPYC).", "HSE06 band edges of GeSb₂Te₄, at listed points and over the zone, in our DFT code (7 atoms): 35 s on 16 vCPUs (Intel Xeon).", "HSE06 band edges of GeSb₂Te₄ over the zone, without and with spin–orbit coupling, each started from r²SCAN, in our DFT code (7 atoms): 131 s on 16 vCPUs (Intel Xeon).", "HSE06 band edges of Bi₂O₂Se, at listed points and over the zone, in our DFT code (5 atoms): 14 s on 16 vCPUs (AMD EPYC).", "HSE06 band edges of Bi₂O₂Se over the zone, without and with spin–orbit coupling, each started from r²SCAN, in our DFT code (5 atoms): 34 s on 16 vCPUs (Intel Xeon)."]}